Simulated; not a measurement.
{"series": "Reactions of CoCl2 in the gas: abstraction at Co–Cl", "what_changes": "the other molecule", "about": "These values are gathered from the members' own records, and the series may have further members that aren't given here. A pair of members is compared in the methods that have both. The methods disagree on it if two put it in opposite orders, each by more than any stated margin, and it's otherwise too close to tell if one is within that margin. Signs are counted likewise. A percentage is null where the mean size is within the margin. Agreement between methods doesn't show that they're right.", "quantities": [{"quantity": "the reaction's enthalpy at 298 K, in kJ/mol", "methods_and_checks": ["Single points in def2-TZVPD in PySCF, on ωB97X-D3(BJ) structures (or in a few cases ωB97X-V's) that the learned potential OrbMol-v2 proposed, with harmonic thermal terms. Each is one reaction of free molecules in the gas, which was listed by rule, and the pair may react faster in another way. Against measurements on small molecules, ωB97M-V missed three of our five marks. Its reaction enthalpies are off by 7 kJ/mol on average (8%) in 27 cases with no transition metal, which passed, and by 20 (24%) in 14 with one, which missed. Its 16 rates of abstraction are off threefold on average, which passed. Its 12 other rates are off twentyfold, and their changes between like cases by 106%, which missed. The worst are its only two of transition metals: Ti(NMe2)4 with NH3 is ten million times too slow, for no known reason, and Fe(CO)4 with H2, which changes spin, 20,000 times too fast. Its 20 activation energies are off by 7 kJ/mol (42%), which missed. In that order CCSD(T), which lacks that Ti case, is off by 6%, 16%, elevenfold, eightfold and 21%. Four more cases have no calculated rate. Nearly all the rates are of silanes and germanes, and none is of Mo, W, Ru, Rh or Ir, nor of an exchange between centres, a silylation, an addition to an oxo or a transfer of O."], "members": [{"member": "CoCl2 + CH3 → CoCl + CH3Cl (CoCl2 as a quartet) (CoCl as a triplet)", "note": "Its own record has doubts.", "ωB97M-V": 36.4, "PW6B95-D3(BJ)": 40.0, "PBE0-D3(BJ)": 50.0, "r²SCAN-D4": 75.4}, {"member": "CoCl2 + H → CoCl + HCl (CoCl2 as a quartet) (CoCl as a triplet)", "note": "Its own record has doubts.", "ωB97M-V": -39.9, "PW6B95-D3(BJ)": -33.9, "PBE0-D3(BJ)": -22.1, "r²SCAN-D4": -15.7}, {"member": "CoCl2 + SiCl3 → CoCl + SiCl4 (CoCl2 as a quartet) (CoCl as a triplet)", "note": "Its own record has doubts.", "ωB97M-V": -72.9, "PW6B95-D3(BJ)": -55.3, "PBE0-D3(BJ)": -45.6, "r²SCAN-D4": -32.8}, {"member": "CoCl2 + SiH3 → CoCl + SiH3Cl (CoCl2 as a quartet) (CoCl as a triplet)", "note": "Its own record has doubts.", "ωB97M-V": -70.3, "PW6B95-D3(BJ)": -59.8, "PBE0-D3(BJ)": -46.2, "r²SCAN-D4": -33.0}], "agreement": {"margin": 4.0, "all methods": {"on_each_member's_sign": {"agree": 4, "disagree": 0}, "on_each_pair's_order": {"agree": 5, "disagree": 0, "too_close_to_tell": 1}}, "PW6B95-D3(BJ) against ωB97M-V": {"on_each_member's_sign": {"agree": 4, "disagree": 0}, "on_each_pair's_order": {"agree": 5, "disagree": 0, "too_close_to_tell": 1}, "mean_difference": 9.43, "mean_absolute_difference_as_percent_of_the_mean_size": 17.2, "mean_absolute_difference_in_changes_between_members_as_percent_of_their_mean_size": 13.0}, "PBE0-D3(BJ) against ωB97M-V": {"on_each_member's_sign": {"agree": 4, "disagree": 0}, "on_each_pair's_order": {"agree": 5, "disagree": 0, "too_close_to_tell": 1}, "mean_difference": 20.7, "mean_absolute_difference_as_percent_of_the_mean_size": 37.7, "mean_absolute_difference_in_changes_between_members_as_percent_of_their_mean_size": 13.2}, "r²SCAN-D4 against ωB97M-V": {"on_each_member's_sign": {"agree": 4, "disagree": 0}, "on_each_pair's_order": {"agree": 5, "disagree": 0, "too_close_to_tell": 1}, "mean_difference": 35.2, "mean_absolute_difference_as_percent_of_the_mean_size": 64.1, "mean_absolute_difference_in_changes_between_members_as_percent_of_their_mean_size": 13.8}}}, {"quantity": "the enthalpy of the fastest path's highest saddle over the free reactants at 298 K, in kJ/mol", "methods_and_checks": ["Single points in def2-TZVPD in PySCF, on ωB97X-D3(BJ) structures (or in a few cases ωB97X-V's) that the learned potential OrbMol-v2 proposed, with harmonic thermal terms. Each is one reaction of free molecules in the gas, which was listed by rule, and the pair may react faster in another way. Against measurements on small molecules, ωB97M-V missed three of our five marks. Its reaction enthalpies are off by 7 kJ/mol on average (8%) in 27 cases with no transition metal, which passed, and by 20 (24%) in 14 with one, which missed. Its 16 rates of abstraction are off threefold on average, which passed. Its 12 other rates are off twentyfold, and their changes between like cases by 106%, which missed. The worst are its only two of transition metals: Ti(NMe2)4 with NH3 is ten million times too slow, for no known reason, and Fe(CO)4 with H2, which changes spin, 20,000 times too fast. Its 20 activation energies are off by 7 kJ/mol (42%), which missed. In that order CCSD(T), which lacks that Ti case, is off by 6%, 16%, elevenfold, eightfold and 21%. Four more cases have no calculated rate. Nearly all the rates are of silanes and germanes, and none is of Mo, W, Ru, Rh or Ir, nor of an exchange between centres, a silylation, an addition to an oxo or a transfer of O."], "members": [{"member": "CoCl2 + CH3 → CoCl + CH3Cl (CoCl2 as a quartet) (CoCl as a triplet)", "note": "Its own record has doubts.", "ωB97M-V": 8.6, "PW6B95-D3(BJ)": 2.3, "PBE0-D3(BJ)": 3.1, "r²SCAN-D4": -16.4}, {"member": "CoCl2 + H → CoCl + HCl (CoCl2 as a quartet) (CoCl as a triplet)", "note": "Its own record has doubts.", "ωB97M-V": -101.3, "PW6B95-D3(BJ)": -105.8, "PBE0-D3(BJ)": -105.6, "r²SCAN-D4": -141.0}, {"member": "CoCl2 + SiCl3 → CoCl + SiCl4 (CoCl2 as a quartet) (CoCl as a triplet)", "note": "Its own record has doubts.", "ωB97M-V": -111.0, "PW6B95-D3(BJ)": -112.7, "PBE0-D3(BJ)": -111.5, "r²SCAN-D4": -133.2}, {"member": "CoCl2 + SiH3 → CoCl + SiH3Cl (CoCl2 as a quartet) (CoCl as a triplet)", "note": "Its own record has doubts.", "ωB97M-V": -132.1, "PW6B95-D3(BJ)": -135.6, "PBE0-D3(BJ)": -130.3, "r²SCAN-D4": -147.6}], "agreement": {"margin": 4.0, "all methods": {"on_each_member's_sign": {"agree": 3, "disagree": 1}, "on_each_pair's_order": {"agree": 5, "disagree": 1}}, "PW6B95-D3(BJ) against ωB97M-V": {"on_each_member's_sign": {"agree": 3, "disagree": 0, "too_close_to_tell": 1}, "on_each_pair's_order": {"agree": 6, "disagree": 0}, "mean_difference": -4.0, "mean_absolute_difference_as_percent_of_the_mean_size": 4.5, "mean_absolute_difference_in_changes_between_members_as_percent_of_their_mean_size": 3.4}, "PBE0-D3(BJ) against ωB97M-V": {"on_each_member's_sign": {"agree": 3, "disagree": 0, "too_close_to_tell": 1}, "on_each_pair's_order": {"agree": 6, "disagree": 0}, "mean_difference": -2.13, "mean_absolute_difference_as_percent_of_the_mean_size": 3.4, "mean_absolute_difference_in_changes_between_members_as_percent_of_their_mean_size": 6.0}, "r²SCAN-D4 against ωB97M-V": {"on_each_member's_sign": {"agree": 3, "disagree": 1}, "on_each_pair's_order": {"agree": 5, "disagree": 1}, "mean_difference": -25.6, "mean_absolute_difference_as_percent_of_the_mean_size": 29.0, "mean_absolute_difference_in_changes_between_members_as_percent_of_their_mean_size": 17.5}}}]}